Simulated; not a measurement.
{"formula": "Fe3Al9Si", "space_group": "P6_3/mmc", "property": "surface energy and work function", "of": {"face": "(1 0 -1 0)", "termination": "2 Al, with 2 Al at 0.37 Å and Fe at 1.39 Å beneath it as cut"}, "method": {"name": "r²SCAN on a slab", "program": "dft"}, "notes": ["The cut breaks 43.1 Al–Al (2.74 to 2.96 Å) and 7.2 Fe–Al (2.38 Å) bonds per nm², for the two new faces together.", "The slab is bare and stoichiometric. A learned potential (PET-OMat) chose its cut and starting positions, from which r²SCAN relaxed it.", "The remaining notes are on the crystal's structure and ground state.", "r²SCAN can give a metal moments that are too large, or that the real one lacks, and can choose the wrong order."], "caution": "Some of these results are doubtful; see the notes after them.", "values": {"surface_energy_J_per_m2": null, "work_function_eV": null}, "structure": {"cell": {"a": 7.417, "c": 7.502}, "sites": [["Fe", "6h", 0.1207, 0.2414, 0.25], ["Al", "6h", 0.4579, 0.9158, 0.25], ["Al", "12k", 0.2004, 0.4008, 0.5634], ["Si", "2a", 0, 0, 0]], "relaxed_in": "r²SCAN", "starting_structure": "a guess, made by putting other elements into another crystal's structure, and relaxing or resizing it with learned potentials", "slab": {"atoms": 52, "thickness_A": 12.8, "surface_cell": {"a": 7.42, "b": 7.5, "gamma": 90.0}}}, "ground_state": {"method": "r²SCAN", "program": "dft", "energy_above_hull_meV_per_atom": 0, "magnetic_order": "antiferromagnetic"}, "notes_on_the_results": {"notes": ["The slab, or the cell that it's set against, may not have kept the crystal's state of spins and orbitals. So its figures are unreliable, and none is given as a value."], "on_the_method": {"known_error": "None applies, since it gives no value."}}, "run_times": {"this_property": ["The learned potential PET-OMat, first guess at the structure, which DFT may not use (26 atoms): 9 s on 4 vCPUs (AMD EPYC).", "The learned potential PET-OMat, screening and relaxations of candidate slabs, 4 runs: from 52 s (at most 96 atoms, 1 face) to 2.6 min (at most 200 atoms, 8 faces) on 16 vCPUs, summing to 5.7 min.", "r²SCAN relaxation in a fixed cell, 4 runs (25 k-points, spin-polarised, cell with vacuum): from 69 s (52 atoms, 6 steps) to 4.8 min (78 atoms, 7 steps) on 16 vCPUs, summing to 9.4 min.", "r²SCAN single point, 7 runs (spin-polarised): from 24 s (26 atoms, 576 k-points) to 9.7 min (26 atoms, 896 k-points) on 16 vCPUs, summing to 30 min.", "Together these used 12 vCPU-hours.", "These runs were for 4 cuts of its faces together."]}}